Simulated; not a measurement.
{"material": "Pm-3m BaSnO₃(100) on Fm-3m LaP(100)", "family": "junctions of semiconductors and insulators", "design": {"substrate": "LaP", "film": "BaSnO3", "fit": 1}, "method": "One abrupt interface between two stoichiometric slabs in vacuum, at 0 K, with the film strained to the substrate. Indices are on the axes of each space group's standard setting. Each crystal was relaxed beforehand in r²SCAN+rVV10 in VASP. The learned potential PET-MAD ranked its faces and endings, and with D3 chose the arrangement, and but for magnetic metals and some other magnets set the film's thinning and inner displacements and each slab's far face, which DFT holds as they are. r²SCAN+rVV10 in our DFT code (PAW, 480 eV, dipole correction) relaxed up to 6 Å on each side of the interface, and the same atoms of each slab alone, for up to three pairs of endings. The values are those of the pair with the highest work of separation less the cost of its two cuts, which is the potential's less what the bare slabs gain in DFT. Band edges are those of the unstrained bulk crystals in HSE06, plus any spin–orbit shift from r²SCAN in VASP, lined up by the atoms' potentials in each slab's middle, and followed to the interface along any field there.", "check_against_measurements": {"summary": "The valence offsets were compared with published measurements on 103 pairs, whatever face was measured, and the conduction offsets on 40, many of them derived from measured gaps. They were 0.91 and 0.93 eV off (root mean square). Half of the valence offsets were within 0.38 eV, but 19 missed by over 1 eV, and the worst by 3.9 eV. Sorted afterwards, those with a face that is said to be made neutral by a partly filled plane, or with a warning of a field, did no better than predicting no change, and those with a gap of over 6 eV were about 1.2 eV off. The work and the dipole are unchecked. About a fifth of the library was added after this comparison: most of its magnets, ordered alloys and semimetals, every crystal of over 24 atoms, and those with Pr, Nd or a noble gas.", "properties": {"valence offset": {"bar": "missed, with a mean error in a change of 0.92 eV, against a bar of 0.35 and 1.76 for predicting no change", "least_change_taken_as_resolved": "0.95 eV"}, "conduction offset": {"bar": "missed, with a mean error in a change of 0.70 eV, against a bar of 0.35 and 1.42 for predicting no change", "least_change_taken_as_resolved": "0.95 eV"}}}, "known_limit": "Our DFT code often warns that a k-mesh, which is shifted off Γ, lacks the crystal's symmetry. For 107 bulk crystals with that warning, the HSE06 gaps were within 0.1 eV of VASP's. Its effect on the slabs is untested.", "warnings": ["Nothing tests how far the two crystals would react in time, or whether this interface could be grown. Other faces, endings or oxygen contents can give very different values."], "caution": "Some of these results are doubtful; see the notes after them.", "substrate": {"formula": "LaP", "space_group": "Fm-3m", "lattice_lengths_A": [6.05, 6.05, 6.05], "face": "(100)", "cells_in_the_ending": 1, "outer_planes_before_relaxing": "LaP, LaP at 3.0 Å", "on_the_relaxed_bare_face": "each element's outermost atom lies at a depth of 0.0 Å for P and 0.0 Å for La", "hse06_gap_eV": 0.07, "r2scan_rvv10_gap_without_spin_orbit_coupling_eV": 0.05, "spin_orbit_coupling_included": true, "bare_ionisation_energy_eV": 3.96, "bare_electron_affinity_eV": 3.89}, "film": {"formula": "BaSnO3", "space_group": "Pm-3m", "lattice_lengths_A": [4.123, 4.123, 4.123], "face": "(100)", "cells_in_the_ending": 1, "outer_planes_before_relaxing": "SnO₂, BaO at 2.1 Å", "on_the_relaxed_bare_face": "each element's outermost atom lies at a depth of 0.0 Å for Sn, 0.0 Å for O and 1.9 Å for Ba", "note": "The lattice lengths are the unstrained crystal's, and the bare levels the strained film's.", "hse06_gap_eV": 2.58, "r2scan_rvv10_gap_without_spin_orbit_coupling_eV": 1.63, "spin_orbit_coupling_included": true, "bare_ionisation_energy_eV": 7.11, "bare_electron_affinity_eV": 4.52}, "fit": "1 cell of BaSnO₃(100) on 1 of LaP(100), with [001] along [011], in 18.3 Å² and 41 atoms; the film is strained by +3.8% and +3.8% in the plane and −1.8% along its normal", "values": {"valence_offset_eV": -3.0, "conduction_offset_eV": -0.49, "work_of_separation_J_per_m2": 2.92, "shortest_distance_across_A": 2.48, "interface_dipole_eV": 0.14, "alignment": "a broken gap (type III), with the lower conduction edge in BaSnO₃ and the higher valence edge in LaP"}, "standard_errors": {"valence_offset_eV": 0.2, "conduction_offset_eV": 0.2, "interface_dipole_eV": 0.2}, "definitions": {"valence_offset_eV": "The film's valence edge less the substrate's.", "conduction_offset_eV": "The film's conduction edge less the substrate's.", "work_of_separation_J_per_m2": "The energy to part the interface into two relaxed slabs, with the film still strained.", "shortest_distance_across_A": "The shortest distance between an atom of the substrate and one of the film.", "interface_dipole_eV": "How far joining raises the film's levels against the substrate's, from where a common vacuum level puts them.", "standard_errors": "Rough allowances for tied endings, a field in a slab, charge in r²SCAN's bands or a semimetal's gap on the k-mesh. They aren't statistical, and leave out the method's own error."}, "search": ["the learned potential PET-MAD, with D3's dispersion, relaxed 32 placings of 2 pairs of endings, and has a work of separation of 3.01 J/m² for this one", "LaP ends, before relaxing and in one cell of its face, in LaP, LaP at 3.0 Å", "BaSnO₃ ends, before relaxing and in one cell of its face, in SnO₂, BaO at 2.1 Å"], "other_endings": ["in the same DFT with BaSnO₃ ending in BaO, SnO₂ at 2.1 Å, which ranks 1.50 J/m² behind: valence offset −3.19 eV, conduction offset −0.68 eV, dipole −2.01 eV and work of separation 1.41 J/m², with a bare ionisation energy of 5.15 eV for BaSnO₃ and O–La nearest across (its joined cell's furthest atom, of Ba, moved 0.30 Å; less sure, for a field in a slab, charge in r²SCAN's own bands and states deep in a bare slab's gap)"], "bonding": "shortest distance across 2.48 Å (Sn–P, the film's atom first); contacts within 1.17 times their covalent radii and 0.7 Å of both atoms' shortest: Sn–P 5.5 per nm² at 2.48 Å, O–La 21.9 per nm² at 2.89 Å", "structure": {"cell_A": [[4.278, 0.0, 0.0], [0.0, 4.278, 0.0], [0.0, 0.0, 56.0]], "symbols": "La P La P La P La P La P La P La P La P Ba O Sn O O Ba O Sn O O Ba O Sn O O Ba O Sn O O Ba O Sn O O", "substrate_atoms": 16, "positions_from_the_learned_potential_A": [[2.14, 2.15, 7.28], [4.28, 0.01, 7.23], [0.0, 0.01, 10.23], [2.13, 2.14, 10.2], [2.14, 2.14, 13.21], [0.0, 0.0, 13.21], [0.0, 0.0, 16.23], [2.14, 2.14, 16.23], [2.14, 2.14, 19.26], [0.0, 0.0, 19.26], [0.0, 0.0, 22.28], [2.14, 2.14, 22.28], [2.14, 2.13, 25.25], [4.28, 4.27, 25.29], [4.28, 4.27, 28.66], [2.13, 2.14, 28.04], [4.28, 0.0, 48.58], [2.13, 2.14, 48.77], [2.14, 2.14, 46.76], [2.14, 0.0, 46.73], [4.27, 2.14, 46.73], [4.27, 4.28, 44.69], [2.14, 2.14, 44.73], [2.14, 2.14, 42.71], [2.14, 0.0, 42.71], [4.27, 2.14, 42.71], [4.27, 0.0, 40.68], [2.14, 2.14, 40.68], [2.14, 2.14, 38.66], [2.14, 0.0, 38.66], [4.27, 2.14, 38.66], [4.27, 0.0, 36.64], [2.14, 2.14, 36.64], [2.14, 2.14, 34.62], [2.14, 0.0, 34.56], [4.28, 2.14, 34.56], [4.27, 4.28, 32.67], [2.14, 2.14, 32.57], [2.14, 2.14, 30.55], [2.15, 4.28, 30.49], [0.0, 2.13, 30.49]], "relaxed_positions_A": [[2.14, 2.15, 7.28], [4.28, 0.01, 7.23], [0.0, 0.01, 10.23], [2.13, 2.14, 10.2], [2.14, 2.14, 13.21], [0.0, 0.0, 13.21], [0.0, 0.0, 16.23], [2.14, 2.14, 16.23], [2.14, 2.14, 19.26], [0.0, 0.0, 19.26], [0.0, 0.0, 22.28], [2.14, 2.14, 22.28], [2.14, 2.14, 25.26], [4.28, 4.28, 25.34], [4.28, 4.28, 28.6], [2.14, 2.14, 28.08], [4.28, -0.0, 48.57], [2.13, 2.14, 48.76], [2.14, 2.14, 46.75], [2.14, -0.0, 46.72], [4.28, 2.13, 46.72], [4.27, 4.27, 44.68], [2.14, 2.14, 44.72], [2.14, 2.14, 42.7], [2.14, -0.0, 42.7], [4.28, 2.14, 42.7], [4.28, -0.0, 40.67], [2.14, 2.14, 40.67], [2.14, 2.14, 38.65], [2.14, -0.0, 38.65], [4.28, 2.14, 38.65], [4.28, -0.0, 36.62], [2.14, 2.14, 36.62], [2.14, 2.14, 34.61], [2.14, -0.0, 34.6], [4.28, 2.14, 34.6], [4.28, 4.28, 32.62], [2.14, 2.14, 32.59], [2.14, 2.14, 30.56], [2.14, 4.28, 30.55], [-0.0, 2.14, 30.55]], "largest_force_eV_per_A": 0.018}, "notes_on_the_results": {"warnings": ["r²SCAN all but closes LaP's gap, so its edges are less sure.", "The slab of BaSnO₃ carries a field, by which its levels are put 0.34 eV lower at the interface than in its middle. The values are less sure for that.", "Alone, the slab of BaSnO₃ has states deep in its gap, as a face that isn't fully reconstructed does. Its bare levels, the dipole and the work may therefore be far from a real surface's, and so may the line-up where the crystals hardly bond.", "In r²SCAN's narrower gaps the two crystals' bands overlap, so charge that passes between them may make the offsets too small."]}, "run_times": ["structure search with the learned potential PET-MAD and D3 (41 atoms): 125 s on 16 vCPUs (AMD EPYC).", "r²SCAN+rVV10 potentials and edges of a bulk crystal in our DFT code, 2 runs (2 to 5 atoms): 5 to 8 s each on 16 vCPUs (AMD EPYC).", "HSE06 band edges of a bulk crystal in our DFT code, 2 runs (2 to 5 atoms): 6 s each on 16 vCPUs (AMD EPYC).", "r²SCAN+rVV10 relaxation of a slab in our DFT code, 5 runs (16 to 41 atoms): 38 to 81 s each on 16 vCPUs (AMD EPYC, Intel Xeon).", "r²SCAN+rVV10 single point of a slab in our DFT code, 5 runs (16 to 41 atoms): 10 to 42 s each on 16 vCPUs (AMD EPYC)."]}